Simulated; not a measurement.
{"formula": "YMg2Si2", "space_group": "P4/mmm", "property": "orbital make-up of the electronic states", "method": {"name": "r²SCAN, with Löwdin's projections of the states", "program": "our DFT code", "known_error": "In our tests on 61 crystals, our DFT code and VASP agreed within 0.05 eV on a centre and 1 point on a share nine times in ten, but another choice of orbitals often changes a share by 10 to 60% of itself, and typically moves a centre by 0.1 eV, or by 0.3 for an early metal's d and 0.7 for a metal's p."}, "notes": ["Our DFT code projects the states on free atoms' orbitals, made orthogonal by Löwdin's method, and our own script averages over energy, so counts and shares are approximate.", "A shell's centre is the mean energy of the middle 80% of its filled states, over all its element's atoms, and its marks are the means around their 10% and 90% points. Its count includes its share of the bonds, so a formally empty shell has one too.", "Energies are from the Fermi level, and states are counted down to −17 eV. A shell may have gaps between its marks, so its centre is a mean and needn't be a level. Weight in a distant band can pull a mark far out, and the centre too.", "Densities of states are of both spins, and are converged to about 5%, except beside narrow peaks and in dips. Those at the Fermi level are averaged over about 0.1 eV, so beside a steep edge they take in its tail.", "The rest of the states lies in shells that aren't named, such as most elements' outer s, or in no orbital, as between the atoms. Most metals' empty p shells aren't projected on, so their neighbours' counts and shares take in part of that weight.", "The d shell of Y is wide enough to take in part of the neighbours' states, so its weight in the filled states and at the Fermi level can be too high."], "structure": {"cell": {"a": 4.173, "c": 5.784}, "sites": [["Y", "1a", 0, 0, 0], ["Mg", "2e", 0, 0.5, 0.5], ["Si", "2h", 0.5, 0.5, 0.1972]], "relaxed_in": "r²SCAN", "starting_structure": "a guess, made by putting other elements into another crystal's structure, and relaxing or resizing it with learned potentials"}, "values": {"filled_shells": {"Y 4d": {"electrons_per_atom": 2.3, "centre_eV": -2.44, "lower_mark_eV": -7.1, "upper_mark_eV": -0.5}, "Si 3p": {"electrons_per_atom": 3.6, "centre_eV": -3.21, "lower_mark_eV": -6.4, "upper_mark_eV": -1.1}}, "states_at_the_fermi_level_per_eV_per_atom": 0.31, "mean_states_per_eV_per_atom_in_ranges_from_the_fermi_level": {"−1.5 to 0 eV": 0.32, "−0.3 to 0 eV": 0.25, "0 to 0.3 eV": 0.34, "0 to 1.5 eV": 0.37}, "shares_at_the_fermi_level_percent": {"Si 3p": 42, "Y 4d": 37, "the rest": 22}, "states_at_the_fermi_level_per_eV_per_atom_of_its_element": {"Y 4d": 0.57, "Si 3p": 0.33}}, "ground_state": {"method": "r²SCAN", "program": "our DFT code", "energy_above_hull_meV_per_atom": 64, "magnetic_order": "none"}, "notes_on_the_results": {"notes": ["Within 1.5 eV of the Fermi level the density of states, per eV and atom and averaged over about 0.1 eV, is highest (0.61) at the upper end of that range. Within 1.5 eV of the Fermi level it is lowest (0.21) at +0.75 eV."]}, "run_times": {"this_property": ["Our DFT code, r²SCAN single point with density of states (5 atoms, 486 k-points, 3,072-point k-mesh for the density of states): 16 s on 4 vCPUs (Intel Xeon)."]}}